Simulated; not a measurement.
{"formula": "Mg3Ni2Sn", "space_group": "Fd-3m", "property": "plasma frequency and Fermi velocity", "method": {"name": "r²SCAN", "program": "The DFT code and BoltzTraP2 26.3.1", "known_error": "In our tests on 28 metals, its plasma frequencies missed the measured ones by 13% in the median and were mostly too high, most of all in the magnets Fe and FeSn, at 1.7 and 2.6 times the measured."}, "notes": ["BoltzTraP2 interpolated the bands from 328 irreducible k-points. The sums over the Fermi surface are at 300 K, without spin–orbit coupling. The plasma frequency is Drude's, unscreened. All electrons are taken to have one mean free path λ, which isn't calculated. Correlations that make electrons heavier are left out."], "structure": {"origin_choice": 2, "cell": {"a": 11.759}, "sites": [["Mg", "48f", 0.4335, 0.125, 0.125], ["Ni", "32e", 0.2112, 0.2112, 0.2112], ["Sn", "16c", 0, 0, 0]], "relaxed_in": "r²SCAN", "starting_structure": "a guess, made by putting other elements into another crystal's structure, and relaxing or resizing it with learned potentials"}, "values": {"plasma_frequency_eV": 4.09, "rms_fermi_velocity_1e5_m_per_s": 5.13, "resistivity_times_mean_free_path_1e-16_ohm_m2": 15.7}, "ground_state": {"method": "r²SCAN", "program": "dft", "energy_above_hull_meV_per_atom": 0, "magnetic_order": "none"}, "notes_on_the_results": {"notes": ["On their own k-mesh, these sums have 0.41 states per eV and atom at the Fermi level."]}, "run_times": {"this_property": ["r²SCAN single point with band energies, 9 runs (24 atoms, 5×5×5 k-mesh): from 9 s (bands at 16 k-points) to 85 s (bands at 320 k-points) on 16 vCPUs, summing to 5.8 min.", "BoltzTraP2, band interpolation and Boltzmann transport, 5 runs (24 atoms, 7 bands): from 4 s (29 irreducible k-points) to 5 s (328 irreducible k-points) on 4 vCPUs (Intel Xeon), summing to 24 s.", "Together these used 95 vCPU-minutes."]}}